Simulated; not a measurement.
{"material": "R-3 CaPtF₆(01-12) on I4/mmm SrO₂(001)", "family": "junctions of semiconductors and insulators", "design": {"substrate": "SrO2", "film": "CaPtF6", "fit": 1}, "method": "One abrupt interface between two stoichiometric slabs in vacuum, at 0 K, with the film strained to the substrate. Indices are on the axes of each space group's standard setting. Each crystal was relaxed beforehand in r²SCAN+rVV10 in VASP. The learned potential PET-MAD ranked its faces and endings, and with D3 chose the arrangement, and but for magnetic metals and some other magnets set the film's thinning and inner displacements and each slab's far face, which DFT holds as they are. r²SCAN+rVV10 in our DFT code (PAW, 480 eV, dipole correction) relaxed up to 6 Å on each side of the interface, and the same atoms of each slab alone, for up to three pairs of endings. The values are those of the pair with the highest work of separation less the cost of its two cuts, which is the potential's less what the bare slabs gain in DFT. Band edges are those of the unstrained bulk crystals in HSE06, plus any spin–orbit shift from r²SCAN in VASP, lined up by the atoms' potentials in each slab's middle, and followed to the interface along any field there.", "check_against_measurements": {"summary": "The valence offsets were compared with published measurements on 103 pairs, whatever face was measured, and the conduction offsets on 40, many of them derived from measured gaps. They were 0.91 and 0.93 eV off (root mean square). Half of the valence offsets were within 0.38 eV, but 19 missed by over 1 eV, and the worst by 3.9 eV. Sorted afterwards, those with a face that is said to be made neutral by a partly filled plane, or with a warning of a field, did no better than predicting no change, and those with a gap of over 6 eV were about 1.2 eV off. The work and the dipole are unchecked. About a fifth of the library was added after this comparison: most of its magnets, ordered alloys and semimetals, every crystal of over 24 atoms, and those with Pr, Nd or a noble gas.", "properties": {"valence offset": {"bar": "missed, with a mean error in a change of 0.92 eV, against a bar of 0.35 and 1.76 for predicting no change", "least_change_taken_as_resolved": "0.95 eV"}, "conduction offset": {"bar": "missed, with a mean error in a change of 0.70 eV, against a bar of 0.35 and 1.42 for predicting no change", "least_change_taken_as_resolved": "0.95 eV"}}}, "known_limit": "Our DFT code often warns that a k-mesh, which is shifted off Γ, lacks the crystal's symmetry. For 107 bulk crystals with that warning, the HSE06 gaps were within 0.1 eV of VASP's. Its effect on the slabs is untested.", "warnings": ["Nothing tests how far the two crystals would react in time, or whether this interface could be grown. Other faces, endings or oxygen contents can give very different values."], "substrate": {"formula": "SrO2", "space_group": "I4/mmm", "lattice_lengths_A": [3.532, 3.532, 6.64], "face": "(001)", "cells_in_the_ending": 1, "outer_planes_before_relaxing": "O, Sr at 0.7 Å, O at 1.5 Å", "on_the_relaxed_bare_face": "each element's outermost atom lies at a depth of 0.0 Å for O and 0.8 Å for Sr", "hse06_gap_eV": 4.7, "r2scan_rvv10_gap_without_spin_orbit_coupling_eV": 3.46, "spin_orbit_coupling_included": true, "bare_ionisation_energy_eV": 5.98, "bare_electron_affinity_eV": 1.27}, "film": {"formula": "CaPtF6", "space_group": "R-3", "lattice_lengths_A": [5.068, 5.068, 14.946], "face": "(01-12)", "cells_in_the_ending": 1, "outer_planes_before_relaxing": "F, F₂ at 1.1 Å, CaPt at 1.7 Å, F₂ at 2.4 Å", "on_the_relaxed_bare_face": "each element's outermost atom lies at a depth of 0.0 Å for F, 1.7 Å for Pt and 1.7 Å for Ca", "note": "The lattice lengths are the unstrained crystal's, and the bare levels the strained film's.", "hse06_gap_eV": 4.65, "r2scan_rvv10_gap_without_spin_orbit_coupling_eV": 3.16, "spin_orbit_coupling_included": true, "bare_ionisation_energy_eV": 9.31, "bare_electron_affinity_eV": 4.67}, "fit": "3 cells of CaPtF₆(01-12) on 7 of SrO₂(001), with [2-201] along [120], in 87.3 Å² and 246 atoms; the film is strained by +4.5% and −4.9% in the plane and +0.9% along its normal", "values": {"valence_offset_eV": -2.8, "conduction_offset_eV": -2.86, "work_of_separation_J_per_m2": 0.3, "shortest_distance_across_A": 2.56, "interface_dipole_eV": 0.53, "alignment": "staggered (type II), with the lower conduction edge in CaPtF₆ and the higher valence edge in SrO₂"}, "standard_errors": {}, "definitions": {"valence_offset_eV": "The film's valence edge less the substrate's.", "conduction_offset_eV": "The film's conduction edge less the substrate's.", "work_of_separation_J_per_m2": "The energy to part the interface into two relaxed slabs, with the film still strained.", "shortest_distance_across_A": "The shortest distance between an atom of the substrate and one of the film.", "interface_dipole_eV": "How far joining raises the film's levels against the substrate's, from where a common vacuum level puts them."}, "search": ["the learned potential PET-MAD, with D3's dispersion, relaxed 32 placings, and has a work of separation of 0.57 J/m² for this one", "SrO₂ ends, before relaxing and in one cell of its face, in O, Sr at 0.7 Å, O at 1.5 Å", "CaPtF₆ ends, before relaxing and in one cell of its face, in F, F₂ at 1.1 Å, CaPt at 1.7 Å, F₂ at 2.4 Å"], "other_endings": [], "bonding": "shortest distance across 2.56 Å (F–Sr, the film's atom first); contacts within 1.17 times their covalent radii and 0.7 Å of both atoms' shortest: F–Sr 3.4 per nm² at 2.56–2.91 Å", "structure": {"cell_A": [[3.532, 7.063, 0.0], [-10.595, 3.532, 0.0], [0.0, 0.0, 51.84]], "symbols": "O Sr O O Sr O O Sr O O Sr O O Sr O O Sr O O Sr O O Sr O O Sr O O Sr O O Sr O O Sr O O Sr O O Sr O O Sr O O Sr O O Sr O O Sr O O Sr O O Sr O O Sr O O Sr O O Sr O O Sr O O Sr O O Sr O O Sr O O Sr O O Sr O O Sr O O Sr O O Sr O O Sr O O Sr O O Sr O O Sr O O Sr O O Sr O O Sr O O Sr O O Sr O O Sr O F F F Ca Pt F F F F F F Ca Pt F F F F F F Ca Pt F F F F F F Ca Pt F F F F F F Ca Pt F F F F F F Ca Pt F F F F F F Ca Pt F F F F F F Ca Pt F F F F F F Ca Pt F F F F F F Ca Pt F F F F F F Ca Pt F F F F F F Ca Pt F F F F F F Ca Pt F F F F F F Ca Pt F F F F F F Ca Pt F F F", "substrate_atoms": 126, "positions_from_the_learned_potential_A": [[-3.54, 7.06, 6.65], [-5.3, 5.29, 7.45], [-3.53, 7.06, 8.16], [-5.31, 5.3, 10.0], [-7.07, 3.53, 10.76], [-5.3, 5.3, 11.5], [-7.06, 3.53, 13.32], [-5.3, 5.3, 14.07], [-7.06, 3.53, 14.82], [-5.3, 5.3, 16.64], [-7.06, 3.53, 17.39], [-5.3, 5.3, 18.14], [-7.06, 3.53, 19.96], [-5.3, 5.28, 20.74], [-7.06, 3.52, 21.45], [-5.3, 5.3, 23.2], [-7.09, 3.54, 24.25], [-5.32, 5.33, 24.68], [-7.07, 3.52, 6.65], [-5.3, 8.82, 7.45], [-7.07, 3.53, 8.16], [-5.31, 8.83, 10.0], [-7.07, 7.06, 10.76], [-5.3, 8.83, 11.5], [-7.06, 7.06, 13.32], [-5.3, 8.83, 14.07], [-7.06, 7.06, 14.82], [-5.3, 8.83, 16.64], [-7.06, 7.06, 17.39], [-5.3, 8.83, 18.14], [-7.06, 7.06, 19.96], [-5.29, 8.84, 20.75], [-7.05, 7.07, 21.44], [-5.26, 8.87, 23.28], [-7.04, 7.06, 24.03], [-5.24, 8.74, 24.76], [-0.0, 7.06, 6.65], [-1.77, 5.29, 7.45], [-0.0, 7.06, 8.16], [-1.78, 5.3, 10.0], [-3.54, 3.53, 10.76], [-1.77, 5.3, 11.5], [-3.53, 3.53, 13.32], [-1.77, 5.3, 14.07], [-3.53, 3.53, 14.82], [-1.77, 5.3, 16.64], [-3.53, 3.53, 17.39], [-1.77, 5.3, 18.14], [-3.53, 3.53, 19.96], [-1.76, 5.29, 20.74], [-3.51, 3.52, 21.45], [-1.72, 5.33, 23.24], [-3.6, 3.53, 24.15], [-1.83, 5.25, 24.72], [-3.54, 3.52, 6.65], [-1.77, 8.82, 7.45], [-3.53, 3.53, 8.16], [-5.31, 1.77, 10.0], [-3.54, 7.06, 10.76], [-1.77, 8.83, 11.5], [-3.53, 7.06, 13.32], [-1.77, 8.83, 14.07], [-3.53, 7.06, 14.82], [-1.77, 8.83, 16.64], [-3.53, 7.06, 17.39], [-1.77, 8.83, 18.14], [-3.53, 7.06, 19.96], [-5.29, 1.77, 20.77], [-3.53, 7.06, 21.44], [-5.35, 1.83, 23.32], [-3.51, 7.05, 23.97], [-1.78, 8.78, 24.81], [-7.07, 7.06, 6.65], [-8.83, 5.29, 7.45], [-7.07, 7.06, 8.16], [-8.84, 5.3, 10.0], [3.53, 7.06, 10.76], [-8.83, 5.3, 11.5], [0.0, 0.0, 13.32], [-8.83, 5.3, 14.07], [0.0, 0.0, 14.82], [-8.83, 5.3, 16.64], [0.0, 0.0, 17.39], [-8.83, 5.3, 18.14], [0.0, 0.0, 19.96], [-8.82, 5.29, 20.76], [-10.59, 3.54, 21.45], [-8.83, 5.3, 23.28], [-10.57, 3.54, 24.19], [-8.82, 5.4, 24.77], [3.53, 7.06, 6.65], [1.76, 5.29, 7.45], [-7.07, 10.59, 8.16], [1.76, 5.3, 10.0], [-0.0, 3.53, 10.76], [1.77, 5.3, 11.5], [-0.0, 3.53, 13.32], [1.77, 5.3, 14.07], [-0.0, 3.53, 14.82], [1.77, 5.3, 16.64], [-0.0, 3.53, 17.39], [1.77, 5.3, 18.14], [-0.0, 3.53, 19.96], [1.77, 5.3, 20.76], [0.01, 3.52, 21.44], [1.79, 5.29, 23.27], [-0.02, 3.55, 24.05], [1.83, 5.26, 24.75], [-0.0, 3.52, 6.65], [-1.77, 1.76, 7.45], [-0.0, 3.53, 8.16], [-1.78, 1.77, 10.0], [-0.0, 7.06, 10.76], [-1.77, 1.77, 11.5], [-0.0, 7.06, 13.32], [-1.77, 1.77, 14.07], [-0.0, 7.06, 14.82], [-1.77, 1.77, 16.64], [-0.0, 7.06, 17.39], [-1.77, 1.77, 18.14], [-0.0, 7.06, 19.96], [-1.77, 1.75, 20.77], [-0.0, 7.06, 21.45], [-1.83, 1.79, 23.36], [0.01, 7.03, 24.24], [-1.75, 1.78, 24.86], [-1.21, 3.73, 45.19], [0.98, 4.7, 44.04], [-0.42, 7.74, 44.36], [1.43, 6.8, 43.46], [-5.0, 2.13, 43.57], [-1.31, 4.76, 42.78], [-2.71, 7.77, 43.11], [-4.08, 1.69, 41.87], [0.79, 6.24, 41.43], [-1.77, 6.25, 40.34], [-2.03, 3.36, 40.41], [-1.25, 8.41, 39.72], [1.69, 6.06, 39.73], [0.71, 7.6, 39.05], [0.46, 4.69, 39.1], [-2.18, 4.69, 37.98], [-1.96, 7.92, 37.65], [-3.41, 2.04, 36.54], [-0.14, 6.19, 36.58], [1.83, 5.38, 35.91], [-1.12, 7.73, 35.91], [-0.92, 3.39, 35.24], [-2.35, 6.36, 35.28], [-0.27, 7.55, 34.17], [1.12, 4.88, 33.83], [-1.51, 4.89, 32.72], [-2.94, 7.87, 32.76], [-0.99, 7.03, 32.1], [1.96, 4.7, 32.11], [0.95, 6.21, 31.41], [-3.99, 2.14, 31.49], [-1.86, 3.31, 30.37], [-1.75, 6.48, 29.93], [0.35, 7.71, 28.8], [0.33, 4.78, 28.9], [-8.25, 7.28, 28.49], [-0.79, 6.23, 28.23], [-1.93, 7.65, 27.46], [-1.94, 4.78, 27.62], [0.14, 6.1, 26.54], [-5.92, 2.56, 45.19], [-3.73, 3.52, 44.04], [-5.13, 6.57, 44.36], [-3.28, 5.63, 43.46], [-6.17, 8.01, 43.57], [-6.02, 3.58, 42.78], [-7.42, 6.6, 43.11], [-5.26, 7.58, 41.87], [-3.92, 5.07, 41.43], [-6.48, 5.07, 40.34], [-3.2, 9.24, 40.41], [-5.96, 7.23, 39.72], [-3.02, 4.88, 39.73], [-4.0, 6.42, 39.05], [-4.25, 3.51, 39.1], [-6.89, 3.52, 37.98], [-6.66, 6.74, 37.65], [-4.59, 7.93, 36.54], [-4.84, 5.02, 36.58], [-2.88, 4.2, 35.91], [-5.82, 6.56, 35.91], [-5.63, 2.21, 35.24], [-7.06, 5.18, 35.28], [-4.98, 6.37, 34.17], [-3.59, 3.71, 33.83], [-6.22, 3.72, 32.72], [-7.65, 6.69, 32.76], [-5.71, 5.87, 32.12], [-2.75, 3.52, 32.1], [-3.77, 5.04, 31.43], [-5.12, 8.01, 31.42], [-2.97, 9.22, 30.41], [-6.56, 5.66, 29.56], [-4.27, 6.28, 28.49], [-4.64, 3.58, 29.2], [-2.64, 2.79, 28.41], [-5.55, 4.87, 28.08], [-6.57, 6.24, 27.05], [-6.83, 3.46, 27.59], [-4.37, 3.98, 26.75], [-7.09, 8.44, 45.19], [-4.91, 9.4, 44.04], [0.76, 1.86, 44.36], [-7.98, 4.45, 43.46], [-0.29, 3.31, 43.57], [-7.2, 9.47, 42.78], [-1.54, 1.89, 43.11], [0.63, 2.87, 41.87], [-8.63, 3.89, 41.43], [-0.59, 0.36, 40.34], [-7.91, 8.07, 40.41], [-0.07, 2.53, 39.72], [-7.73, 3.7, 39.73], [-8.7, 5.24, 39.05], [-5.43, 9.39, 39.1], [2.53, 5.87, 37.98], [-0.78, 2.03, 37.65], [1.29, 3.22, 36.54], [-9.55, 3.84, 36.58], [-7.59, 3.02, 35.91], [0.06, 1.85, 35.91], [-6.8, 8.1, 35.24], [-1.17, 0.48, 35.28], [-9.69, 5.19, 34.17], [-4.76, 9.59, 33.83], [-7.4, 9.6, 32.72], [-1.77, 1.98, 32.76], [0.19, 1.15, 32.11], [-3.92, 9.4, 32.11], [-8.44, 3.86, 31.39], [0.74, 3.31, 31.46], [-7.68, 8.03, 30.42], [-0.51, 0.61, 29.98], [-9.07, 5.22, 28.61], [-5.72, 9.37, 28.86], [-3.71, 8.45, 28.56], [-10.35, 3.79, 28.22], [-0.85, 1.72, 27.51], [2.54, 5.89, 27.76], [-9.59, 3.44, 26.48]], "relaxed_positions_A": [[-3.54, 7.06, 6.65], [-5.3, 5.29, 7.45], [-3.53, 7.06, 8.16], [-5.31, 5.3, 10.0], [-7.07, 3.53, 10.76], [-5.3, 5.3, 11.5], [-7.06, 3.53, 13.32], [-5.3, 5.3, 14.07], [-7.06, 3.53, 14.82], [-5.3, 5.3, 16.64], [-7.06, 3.53, 17.39], [-5.3, 5.3, 18.14], [-7.06, 3.53, 19.96], [-5.3, 5.29, 20.7], [-7.06, 3.52, 21.44], [-5.3, 5.29, 23.2], [-7.06, 3.54, 24.01], [-5.31, 5.33, 24.69], [-7.07, 3.52, 6.65], [-5.3, 8.82, 7.45], [-7.07, 3.53, 8.16], [-5.31, 8.83, 10.0], [-7.07, 7.06, 10.76], [-5.3, 8.83, 11.5], [-7.06, 7.06, 13.32], [-5.3, 8.83, 14.07], [-7.06, 7.06, 14.82], [-5.3, 8.83, 16.64], [-7.06, 7.06, 17.39], [-5.3, 8.83, 18.14], [-7.06, 7.06, 19.96], [-5.3, 8.84, 20.71], [-7.06, 7.07, 21.44], [-5.26, 8.84, 23.29], [-7.03, 7.06, 23.95], [-5.23, 8.76, 24.79], [-0.0, 7.06, 6.65], [-1.77, 5.29, 7.45], [-0.0, 7.06, 8.16], [-1.78, 5.3, 10.0], [-3.54, 3.53, 10.76], [-1.77, 5.3, 11.5], [-3.53, 3.53, 13.32], [-1.77, 5.3, 14.07], [-3.53, 3.53, 14.82], [-1.77, 5.3, 16.64], [-3.53, 3.53, 17.39], [-1.77, 5.3, 18.14], [-3.53, 3.53, 19.96], [-1.76, 5.29, 20.71], [-3.52, 3.52, 21.45], [-1.76, 5.29, 23.24], [-3.57, 3.54, 24.02], [-1.81, 5.26, 24.74], [-3.54, 3.52, 6.65], [-1.77, 8.82, 7.45], [-3.53, 3.53, 8.16], [-5.31, 1.77, 10.0], [-3.54, 7.06, 10.76], [-1.77, 8.83, 11.5], [-3.53, 7.06, 13.32], [-1.77, 8.83, 14.07], [-3.53, 7.06, 14.82], [-1.77, 8.83, 16.64], [-3.53, 7.06, 17.39], [-1.77, 8.83, 18.14], [-3.53, 7.06, 19.96], [-5.29, 1.76, 20.72], [-3.53, 7.07, 21.44], [-5.3, 1.77, 23.31], [-3.51, 7.04, 23.91], [-1.79, 8.81, 24.81], [-7.07, 7.06, 6.65], [-8.83, 5.29, 7.45], [-7.07, 7.06, 8.16], [-8.84, 5.3, 10.0], [3.53, 7.06, 10.76], [-8.83, 5.3, 11.5], [0.0, 0.0, 13.32], [-8.83, 5.3, 14.07], [0.0, 0.0, 14.82], [-8.83, 5.3, 16.64], [0.0, 0.0, 17.39], [-8.83, 5.3, 18.14], [0.0, 0.0, 19.96], [-8.83, 5.3, 20.72], [-10.59, 3.54, 21.45], [-8.83, 5.32, 23.27], [-10.57, 3.54, 24.14], [-8.8, 5.36, 24.76], [3.53, 7.06, 6.65], [1.76, 5.29, 7.45], [-7.07, 10.59, 8.16], [1.76, 5.3, 10.0], [-0.0, 3.53, 10.76], [1.77, 5.3, 11.5], [0.0, 3.53, 13.32], [1.77, 5.3, 14.07], [0.0, 3.53, 14.82], [1.77, 5.3, 16.64], [0.0, 3.53, 17.39], [1.77, 5.3, 18.14], [0.0, 3.53, 19.96], [1.77, 5.31, 20.73], [0.0, 3.52, 21.44], [1.79, 5.3, 23.29], [-0.01, 3.54, 23.96], [1.84, 5.25, 24.78], [-0.0, 3.52, 6.65], [-1.77, 1.76, 7.45], [-0.0, 3.53, 8.16], [-1.78, 1.77, 10.0], [-0.0, 7.06, 10.76], [-1.77, 1.77, 11.5], [0.0, 7.06, 13.32], [-1.77, 1.77, 14.07], [0.0, 7.06, 14.82], [-1.77, 1.77, 16.64], [0.0, 7.06, 17.39], [-1.77, 1.77, 18.14], [0.0, 7.06, 19.96], [-1.77, 1.76, 20.74], [0.0, 7.07, 21.45], [-1.8, 1.76, 23.37], [0.01, 7.04, 24.13], [-1.76, 1.79, 24.87], [-1.24, 3.69, 45.09], [0.94, 4.65, 43.94], [-0.45, 7.7, 44.26], [1.4, 6.76, 43.36], [-5.03, 2.08, 43.47], [-1.35, 4.71, 42.68], [-2.75, 7.73, 43.01], [-4.12, 1.65, 41.77], [0.75, 6.2, 41.33], [-1.81, 6.21, 40.24], [-2.06, 3.31, 40.3], [-1.29, 8.37, 39.62], [1.66, 6.01, 39.62], [0.68, 7.55, 38.95], [0.42, 4.64, 38.99], [-2.21, 4.65, 37.88], [-1.99, 7.87, 37.55], [-3.45, 2.0, 36.44], [-0.17, 6.15, 36.48], [1.79, 5.34, 35.81], [-1.15, 7.69, 35.81], [-0.95, 3.34, 35.13], [-2.38, 6.32, 35.18], [-0.31, 7.5, 34.06], [1.09, 4.84, 33.73], [-1.55, 4.85, 32.62], [-2.98, 7.83, 32.66], [-1.03, 7.0, 31.98], [1.93, 4.66, 32.01], [0.93, 6.17, 31.35], [-4.06, 2.12, 31.44], [-1.94, 3.27, 30.26], [-1.72, 6.4, 29.93], [0.38, 7.73, 28.83], [0.36, 4.79, 28.84], [-8.27, 7.26, 28.34], [-0.75, 6.26, 28.22], [-1.86, 7.72, 27.53], [-1.9, 4.83, 27.6], [0.19, 6.21, 26.55], [-5.95, 2.51, 45.09], [-3.77, 3.47, 43.94], [-5.16, 6.52, 44.26], [-3.31, 5.58, 43.36], [-6.21, 7.97, 43.47], [-6.06, 3.54, 42.68], [-7.46, 6.55, 43.01], [-5.3, 7.54, 41.77], [-3.95, 5.02, 41.33], [-6.52, 5.03, 40.24], [-3.24, 9.2, 40.3], [-6.0, 7.19, 39.62], [-3.05, 4.84, 39.62], [-4.03, 6.38, 38.95], [-4.29, 3.47, 38.99], [-6.92, 3.47, 37.88], [-6.7, 6.7, 37.55], [-4.63, 7.88, 36.44], [-4.88, 4.97, 36.48], [-2.92, 4.16, 35.81], [-5.86, 6.51, 35.81], [-5.66, 2.17, 35.13], [-7.09, 5.14, 35.18], [-5.02, 6.32, 34.06], [-3.62, 3.66, 33.73], [-6.26, 3.67, 32.62], [-7.69, 6.65, 32.66], [-5.77, 5.82, 31.93], [-2.79, 3.48, 32.0], [-3.79, 5.01, 31.37], [-5.2, 7.98, 31.4], [-3.08, 9.12, 30.29], [-6.55, 5.73, 29.64], [-4.23, 6.34, 28.53], [-4.61, 3.61, 29.22], [-2.73, 2.81, 28.17], [-5.51, 4.93, 28.12], [-6.51, 6.33, 27.12], [-6.82, 3.56, 27.65], [-4.33, 4.0, 26.79], [-7.13, 8.4, 45.09], [-4.95, 9.36, 43.94], [0.72, 1.82, 44.26], [-8.02, 4.41, 43.36], [-0.33, 3.26, 43.47], [-7.23, 9.42, 42.68], [-1.57, 1.84, 43.01], [0.59, 2.83, 41.77], [-8.66, 3.85, 41.33], [-0.63, 0.32, 40.24], [-7.95, 8.02, 40.3], [-0.11, 2.48, 39.62], [-7.76, 3.66, 39.62], [-8.74, 5.2, 38.95], [-5.46, 9.35, 38.99], [2.5, 5.83, 37.88], [-0.82, 1.99, 37.55], [1.26, 3.17, 36.44], [-9.59, 3.8, 36.48], [-7.63, 2.98, 35.81], [0.03, 1.8, 35.81], [-6.84, 8.05, 35.13], [-1.21, 0.43, 35.18], [-9.73, 5.15, 34.06], [-4.8, 9.55, 33.73], [-7.44, 9.56, 32.62], [-1.8, 1.94, 32.66], [0.15, 1.12, 32.0], [-3.96, 9.35, 32.0], [-8.47, 3.82, 31.32], [0.69, 3.29, 31.39], [-7.74, 8.03, 30.33], [-0.6, 0.59, 29.98], [-9.1, 5.22, 28.69], [-5.74, 9.39, 28.92], [-3.79, 8.54, 28.27], [-10.36, 3.8, 28.24], [-0.83, 1.73, 27.53], [2.56, 5.91, 27.75], [-9.53, 3.47, 26.55]], "largest_force_eV_per_A": 0.074}, "run_times": ["structure search with the learned potential PET-MAD and D3 (246 atoms): 689 s on 16 vCPUs (AMD EPYC).", "r²SCAN+rVV10 potentials and edges of a bulk crystal in our DFT code, 2 runs (3 to 8 atoms): 7 to 10 s each on 16 vCPUs (Intel Xeon).", "HSE06 band edges of a bulk crystal in our DFT code, 2 runs (3 to 8 atoms): 7 to 8 s each on 16 vCPUs (AMD EPYC, Intel Xeon).", "r²SCAN+rVV10 relaxation of a slab in our DFT code, 3 runs (120 to 246 atoms): 101 to 1,323 s each on 16 vCPUs (AMD EPYC).", "r²SCAN+rVV10 single point of a slab in our DFT code, 3 runs (120 to 246 atoms): 75 to 1,298 s each on 16 vCPUs (AMD EPYC)."]}